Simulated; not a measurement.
{"formula": "La3Al2Si2", "space_group": "Immm", "property": "Bader charges", "method": {"name": "r²SCAN, with Bader's analysis of the density", "program": "our DFT code", "known_error": "In our tests on over 100 crystals, our DFT code's and VASP's mean charges of an element differed by 0.01 e in the median, and by about 0.3 e at most, in perchlorates, where our DFT code's match a calculation with all the electrons."}, "notes": ["Sites are numbered by element in the order of the structure's list, and are given only where an element's atoms differ by 0.05 e or more.", "A Bader charge is not an oxidation state: in a salt it's usually smaller, and in an alloy it also counts how the atoms share the space.", "Our own script averages the atoms' charges, and gives any maximum of the density on a bond between two like atoms of a non-metal or metalloid to those atoms.", "Electrons between the atoms, as in an electride, count as an atom's unless the density has a maximum there.", "The remaining notes are on the crystal's structure and ground state.", "r²SCAN can give a metal moments that are too large, or that the real one lacks, and can choose the wrong order."], "caution": "The crystal's structure or ground state is in some doubt; see the notes after the results.", "values": {"mean_charges_e": {"La": 1.25, "Al": 0.33, "Si": -2.21}, "charges_of_unlike_sites_e": {"La1": 1.33, "La2": 1.22}, "mean_basin_volumes_Å3": {"La": 25.8, "Al": 17.8, "Si": 33.8}}, "structure": {"cell": {"a": 4.149, "b": 4.534, "c": 19.208}, "sites": [["La", "2a", 0, 0, 0], ["La", "4j", 0.5, 0, 0.1878], ["Al", "4i", 0, 0, 0.4334], ["Si", "4j", 0.5, 0, 0.3606]], "relaxed_in": "r²SCAN", "starting_structure": "a guess, made by putting other elements into another crystal's structure, and relaxing or resizing it with learned potentials"}, "ground_state": {"method": "r²SCAN", "program": "our DFT code", "energy_above_hull_meV_per_atom": 0, "magnetic_order": "antiferromagnetic"}, "notes_on_the_results": {"notes": ["The remaining notes are on the crystal's structure and ground state.", "Learned potentials relaxed some other structures of this formula and put them higher, and DFT didn't calculate them, so one may still be lower."]}, "run_times": {"this_property": ["Our DFT code, r²SCAN single point with Bader charges (14 atoms, 256 k-points, spin-polarised): 34 s on 16 vCPUs (AMD EPYC)."]}}